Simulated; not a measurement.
{"series": "Single impacts of Ar on graphite(0001), at 60° from the normal, aimed at point 5 of an evenly scattered sequence", "what_changes": "the impact's energy", "about": "These values are gathered from the members' own records, and the series may have further members that aren't given here. A pair of members is compared in the methods that have both. The methods disagree on it if two put it in opposite orders, each by more than any stated margin, and it's otherwise too close to tell if one is within that margin. Signs are counted likewise. A percentage is null where the mean size is within the margin. Agreement between methods doesn't show that they're right.", "quantities": [{"quantity": "the share of its energy that the projectile takes away, in %", "methods_and_checks": ["Each value is from one trajectory of a neutral atom into a slab at rest, by Born–Oppenheimer dynamics in VASP in the functional that is named. In r²SCAN this method passed our check against measured scattering and trapping of noble gases on graphite, which doesn't test damage or sputtering. The periodic cells are small, which can change what leaves and the damage. Such cells were tested against much larger ones with Ar, on a learned potential. Where either cell lost an atom off its top, both lost as many in about 70%. The counts of broken bonds differed by 28% of their mean. Bonds are judged by distance."], "members": [{"member": "5 eV", "note": "In r²SCAN: The Ar is reflected, and keeps 3.81 eV (76.2% of its energy). Nothing else leaves within 242 fs. No bond is left broken or new. Its own record lists a doubt.", "r²SCAN": 76.2, "PBEsol": 76.9}, {"member": "14 eV", "note": "In r²SCAN: The Ar is reflected, and keeps 9.53 eV (68.0% of its energy). Nothing else leaves within 197 fs. No bond is left broken or new. Its own record lists a doubt.", "r²SCAN": 68.0, "PBEsol": 68.7}], "agreement": {"margin": 1.0, "PBEsol against r²SCAN": {"on_each_member's_sign": {"agree": 2, "disagree": 0}, "on_each_pair's_order": {"agree": 1, "disagree": 0}, "mean_difference": 0.7, "mean_absolute_difference_as_percent_of_the_mean_size": 1.0, "mean_absolute_difference_in_changes_between_members_as_percent_of_their_mean_size": 0.0}}}, {"quantity": "the projectile's greatest depth beneath the host's highest atom, in Å", "methods_and_checks": ["Each value is from one trajectory of a neutral atom into a slab at rest, by Born–Oppenheimer dynamics in VASP in the functional that is named. In r²SCAN this method passed our check against measured scattering and trapping of noble gases on graphite, which doesn't test damage or sputtering."], "members": [{"member": "5 eV", "note": "Its own record lists a doubt.", "r²SCAN": -2.25, "PBEsol": -2.21}, {"member": "14 eV", "note": "Its own record lists a doubt.", "r²SCAN": -1.91, "PBEsol": -1.87}], "agreement": {"margin": 0.1, "PBEsol against r²SCAN": {"on_each_member's_sign": {"agree": 2, "disagree": 0}, "on_each_pair's_order": {"agree": 1, "disagree": 0}, "mean_difference": 0.04, "mean_absolute_difference_as_percent_of_the_mean_size": 1.9, "mean_absolute_difference_in_changes_between_members_as_percent_of_their_mean_size": 0.0}}}, {"quantity": "the greatest kinetic energy of any of the slab's atoms, in eV", "methods_and_checks": ["Each value is from one trajectory of a neutral atom into a slab at rest, by Born–Oppenheimer dynamics in VASP in the functional that is named. In r²SCAN this method passed our check against measured scattering and trapping of noble gases on graphite, which doesn't test damage or sputtering."], "members": [{"member": "5 eV", "note": "Its own record lists a doubt.", "r²SCAN": 0.19, "PBEsol": 0.19}, {"member": "14 eV", "note": "Its own record lists a doubt.", "r²SCAN": 0.68, "PBEsol": 0.68}], "agreement": {"margin": 0.2, "PBEsol against r²SCAN": {"on_each_member's_sign": {"agree": 1, "disagree": 0, "too_close_to_tell": 1}, "on_each_pair's_order": {"agree": 1, "disagree": 0}, "mean_difference": 0.0, "mean_absolute_difference_as_percent_of_the_mean_size": 0.0, "mean_absolute_difference_in_changes_between_members_as_percent_of_their_mean_size": 0.0}}}, {"quantity": "the potential energy at the step with the greatest force on the projectile, in eV", "methods_and_checks": ["Single points in VASP on structures from one r²SCAN trajectory for each member, counted from the slab at rest and the projectile far away. All the methods share those structures, and what an impact leaves is partly chance, so their agreement doesn't make a jump between members a trend. No such energy has been checked against a measurement."], "members": [{"member": "5 eV", "note": "Its own record lists a doubt.", "r²SCAN": 0.99, "r²SCAN+rVV10": 0.91, "PBEsol": 0.93, "RPBE": 1.16}, {"member": "14 eV", "note": "Its own record lists a doubt.", "r²SCAN": 2.66, "r²SCAN+rVV10": 2.52, "PBEsol": 2.42, "RPBE": 2.95}], "agreement": {"margin": 0.2, "all methods": {"on_each_member's_sign": {"agree": 2, "disagree": 0}, "on_each_pair's_order": {"agree": 1, "disagree": 0}}, "r²SCAN+rVV10 against r²SCAN": {"on_each_member's_sign": {"agree": 2, "disagree": 0}, "on_each_pair's_order": {"agree": 1, "disagree": 0}, "mean_difference": -0.11, "mean_absolute_difference_as_percent_of_the_mean_size": 6.0, "mean_absolute_difference_in_changes_between_members_as_percent_of_their_mean_size": 3.6}, "PBEsol against r²SCAN": {"on_each_member's_sign": {"agree": 2, "disagree": 0}, "on_each_pair's_order": {"agree": 1, "disagree": 0}, "mean_difference": -0.15, "mean_absolute_difference_as_percent_of_the_mean_size": 8.2, "mean_absolute_difference_in_changes_between_members_as_percent_of_their_mean_size": 10.8}, "RPBE against r²SCAN": {"on_each_member's_sign": {"agree": 2, "disagree": 0}, "on_each_pair's_order": {"agree": 1, "disagree": 0}, "mean_difference": 0.23, "mean_absolute_difference_as_percent_of_the_mean_size": 12.6, "mean_absolute_difference_in_changes_between_members_as_percent_of_their_mean_size": 7.2}}}]}